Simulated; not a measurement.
{"formula": "Sr3H5F", "space_group": "Cmcm", "property": "band gap", "method": {"name": "HSE06, without phonons or spin–orbit coupling, but for the values that name the coupling", "program": "dft", "known_error": "In our tests on 150 semiconductors to which it gave 1 to 4 eV, HSE06 missed the measured gap by 0.3 eV on average, and was up to about 1 eV too narrow in ionic ones."}, "notes": ["Coordinates of k are in the reciprocal axes of the conventional cell."], "caution": "The crystal's structure or ground state is in some doubt; see the notes after the results.", "values": {"band_gap_eV": 2.46, "gap_type": "direct", "valence_top_at": "Γ", "conduction_bottom_at": "Γ", "least_direct_gap_eV": 2.46, "band_gap_with_spin_orbit_eV": 2.46}, "structure": {"cell": {"a": 3.93, "b": 13.644, "c": 10.558}, "sites": [["Sr", "4c", 0, 0.0714, 0.25], ["Sr", "8f", 0, 0.3766, 0.061], ["H", "4a", 0, 0, 0], ["H", "8f", 0, 0.1945, 0.0727], ["H", "8f", 0, 0.4575, 0.634], ["F", "4c", 0, 0.885, 0.25]], "relaxed_in": "r²SCAN", "starting_structure": "a guess, made by putting other elements into a known structure and scaling its cell"}, "ground_state": {"method": "r²SCAN", "program": "dft", "energy_above_hull_meV_per_atom": 83, "band_gap_eV": 1.96, "magnetic_order": "none"}, "notes_on_the_results": {"notes": ["The valence bands are as high at the zone-boundary point k = (0, 1, 0), to within 0.01 eV.", "Spin–orbit coupling doesn't change the gap in r²SCAN on this structure, and so is taken not to change HSE06's.", "The remaining notes are on the crystal's structure and ground state.", "The crystal's relaxation moved far from the starting structure."]}, "run_times": {"this_property": ["HSE06 single point with band energies (18 atoms, 48 k-points, bands at 1 k-point): 16 s on 16 vCPUs (Intel Xeon).", "r²SCAN+SOC single point with band energies (18 atoms, 48 k-points, with a search for the band edges over many further k-points): 13 s on 16 vCPUs (Intel Xeon).", "Together these used 7.7 vCPU-minutes.", "Of these, the runs added for a study of the band edges with spin–orbit coupling (methods run: r²SCAN+SOC) used 3.5 vCPU-minutes.", "A calculation may also rest on runs that weren't added for it."]}}